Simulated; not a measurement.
{"film": "amorphous In–Ga–Sn–Zn oxide (In:Ga:Sn:Zn = 2:1:1:2)", "defect": "an oxygen vacancy", "series": "Oxygen vacancies in amorphous In–Ga–Sn–Zn oxide (In:Ga:Sn:Zn = 2:1:1:2), from site to site", "method": "Plane-wave PAW DFT in our DFT code, at the one k-point (¼, ¼, ¼) and at the film's own fixed lattice. r²SCAN found the structures, with the middle of a smooth cutoff at 330 eV in the searches and then at 540 eV. HSE06, DD-PBE0 and HISS are single points at those structures, at 510 eV. DD-PBE0 has 1/ε∞ = 0.259 of exact exchange, by the film's calculated ε∞, and HISS is a double range-separated hybrid. An even number of electrons was relaxed without spin, and then tested for a lower magnetic state in r²SCAN, but in the hybrids only at saddles with a narrow gap. \"HSE06, relaxed\" is no single point, but has each structure converged again in HSE06. At each charge DFT relaxed starting structures about the site, and for a full shell that stayed there a learned potential proposed more. The lowest form at the site was taken, which needn't be the lowest in the cell. Where hops were searched, it then settled, step by step, into any lower minimum that it reaches with its electrons kept, either over less than 0.2 eV or, if that minimum is no hop away, by a way no higher than its lowest hop. Values are for the settled form unless they say otherwise. A vacancy lies at that O site of the perfect film which is left over when all O are matched to those by the least movement, so it can move while trapped electrons stay on some of the same metals. An ionised one often settles at another site, and its main level then includes that move. Annealing, which wasn't done, would let an ionised one find lower sites and the glass close up further about it, and so raise its levels. Where no other start held two electrons, some moved metals or an O by 1 to 3 Å to make room for them, and how fast such a form arises is unknown. A hop moves an O or H by over 1.5 Å to another site, or changes what an H is bonded to. It keeps any trapped electrons at every minimum and saddle on its way, and in r²SCAN has a barrier back of at least 0.15 eV. Its barrier is r²SCAN's highest saddle over the start, with no zero-point energy or correction for images. Where it has several, those within 0.1 eV of that one were tested too, and some lower ones, as where its prefactor is large. Its rate adds the waiting time over any of them that lengthens the wait by a quarter or more in some method. An untested one may still be the slowest. A rate is along that one way, and counts no time in any minimum but the start. A hop's end may fall further. A single hop may be undone, so these aren't the activation energies of diffusion. Climbing-image nudged elastic bands (NEBs) ran towards the likeliest neighbouring minima. A saddle was sought at each hump, and any that converged was relaxed down both sides, until saddles, or NEBs with no hump, joined the two ends, or a few rounds had run. The lowest hops found are given, with each sort of end in turn. Rates are from harmonic transition-state theory with quantum modes and no thermal expansion, times Skodje and Truhlar's tunnelling factor for a parabolic barrier. A prefactor is one saddle's rate divided by exp(−barrier/kT), so it includes the zero-point energy, which the barrier leaves out. Every method's rate has r²SCAN's prefactor, in which any other mode within 15 cm⁻¹ of zero counts as 15. The modes are the whole cell's, at the lower cutoff. Structures and charges are r²SCAN's. A metal counts as bonded to O and to H within 2.65 and 2.45 Å for In, 2.35 and 2.2 Å for Ga, 2.6 and 2.35 Å for Sn and 2.5 and 2.25 Å for Zn. A bond to O is broken or made if it passes that by 0.15 Å on both sides. Coordinates are in Å from the O, the vacant site, the H or the middle of two H.", "film's_making": "The film is modelled by 6 cubic and periodic cells of 145 atoms, with no surface and no hydrogen of their own. They're fully oxidised (In at +3, Ga at +3, Sn at +4, Zn at +2), so no cation dopes them, and they have no carriers. A learned potential cooled each from a melt, at 30 K/ps from 1,900 to 700 K, at no pressure. Its cations began mixed at random, and cells so small can't show whether they would separate. 1 more of this film's cells was dropped for beginning to crystallise. r²SCAN relaxed the cells to zero pressure, though a cube keeps a shear stress, mostly of 1 to 2 GPa, and aged them: it put a vacancy (neutral, and +2) or a proton at each O, or a hydride beside each metal atom, relaxed, undid that and relaxed again, and kept forms that were over 0.04 eV lower with no O–O or metal–metal bond. A wider search can still find lower ones. A sputtered or ALD film isn't made so, and its structure may differ.", "known_errors": "A random sample of defects was repeated, across some tens of amorphous oxides of In or Sn with various other cations. At the same structures, 55 r²SCAN barriers differed in VASP by 0.04 eV (root mean square; 5% of their mean). Against the RPA at the same structures, 227 barriers differed by 14% of their mean in r²SCAN, 8% in HSE06, 7% in DD-PBE0 and 18% in HISS (root mean squares). On average r²SCAN's were 7% lower, and HISS's 7% higher. The following tests are of the same methods in amorphous In–Ga–Zn oxides, and not in this film. At 34 sites r²SCAN's search was repeated with twice the effort and another seed. Of their 50 lowest barriers, 37 stayed within 0.05 eV. The rest moved by a median of 24%, and three several-fold, mostly as the defect began in another form. At the full cutoff and with opposite finite differences, 12 hops' r²SCAN prefactors moved by 0.08 of a decade (root mean square; 20%), but the harmonic approximation itself wasn't tested. Converged again in cells eight times as large, in r²SCAN at the lower cutoff, 61 barriers moved by 0.10 eV (root mean square; 12% of their mean), and most where the defect rearranges the film widely. Nine more had saddles whose filled level lay over r²SCAN's conduction edge or within 0.3 eV of it, and at least four of those ionised. Even with their electrons kept at the defect, the nine fell by 25% on average (17% in HSE06 at those structures), and two by over 75%. ", "lab_check": "Nothing that this method gives for defects in this film has been checked against measurements. Against six measured amorphous oxides with Sn or Mg, HSE06's gaps were on average 31% too narrow, and HISS's and DD-PBE0's 12 and 15% off (root mean squares). What follows is of the same method in oxides of In, Ga and Zn alone. We found no measured barrier or rate that is known to be this defect's, so these values are unchecked. Models of films' anneals and transistors' drift that were built on like calculations have missed their tests against measurements.", "cell": {"atoms": "In20 Ga10 Sn10 Zn20 O85", "side_Å": 12.18, "film's_density_g/cm³": 6.36}, "site": "cell 4, site 139 (In2Sn2), an O that was chosen at random, apart from its cell's others", "charges": [{"charge": "+2", "start": {"vacant_O_site_in_the_perfect_film,_which_isn't_the_chosen_one": {"its_metals_(and_how_many_O_each_has)": "Sn at 2.01 Å (6 O), In at 2.11 Å (6 O), In at 2.15 Å (6 O)", "Bader_charge_e": -1.26, "electron's_potential_energy_over_the_mean_at_O_eV": 0.34}}, "search": "19 relaxations at neighbouring places, 66 NEBs and 65 saddles", "hops": [{"hop": "the vacancy moves", "saddles_on_the_way": 3, "at_the_highest": "a rearrangement on the way", "film's_change": {"furthest_move": "O by 2.11 Å", "move_over_0.5_Å": "4 O, 4 Zn, 1 Sn and 1 Ga", "bonds_broken": "3 In–O, 3 Sn–O and 4 Zn–O", "bonds_made": "1 In–O, 3 Sn–O and 5 Zn–O"}, "saddle": {"its_unstable_mode_moves_most": "O", "moving_O's_metals": "Zn at 1.82 Å (3 O), In at 2.03 Å (6 O), In at 2.05 Å (6 O)", "atoms_within_3.5_Å_of_the_moving_O_xyz": "O 0.00 0.00 0.00; Zn 0.09 -1.33 -1.24; In -0.09 2.02 -0.19; In -0.27 -0.52 1.96; O -1.07 1.55 1.92; O 0.48 -2.42 1.16; O 1.94 2.07 0.69; O -1.20 -0.93 -2.58; O 0.14 1.87 -2.39; O 1.96 -0.27 2.37; O -2.17 2.07 -0.93; Zn -2.81 0.00 -1.84; Sn 3.29 0.72 0.22; O -2.14 -2.06 1.64; O 1.36 -2.77 -1.50; O 2.83 0.84 -1.78", "imaginary_wavenumber_cm⁻¹": 61}, "end": {"metals_about_the_emptied_site": "In2GaZn"}, "end_over_the_start_eV": {"r²SCAN": 0.01, "HSE06": -0.05, "DD-PBE0": -0.06, "HISS": -0.11, "HSE06, relaxed": -0.07}, "barrier_eV": {"r²SCAN": 0.48, "HSE06": 0.48, "DD-PBE0": 0.48, "HISS": 0.48, "HSE06, relaxed": 0.46}, "barrier's_range_across_methods": {"eV": 0.03, "percent_of_their_mean": 5}, "zero-point_change_eV": -0.02, "rates": {"100 °C": {"prefactor_THz": 51.0, "log10_of_the_rate_per_second": {"r²SCAN": 7.3, "HSE06": 7.2, "DD-PBE0": 7.2, "HISS": 7.3, "HSE06, relaxed": 7.5}, "range_in_decades": 0.3}, "250 °C": {"prefactor_THz": 55.0, "log10_of_the_rate_per_second": {"r²SCAN": 9.2, "HSE06": 9.1, "DD-PBE0": 9.1, "HISS": 9.1, "HSE06, relaxed": 9.3}, "range_in_decades": 0.2}, "400 °C": {"prefactor_THz": 57.0, "log10_of_the_rate_per_second": {"r²SCAN": 10.2, "HSE06": 10.1, "DD-PBE0": 10.2, "HISS": 10.2, "HSE06, relaxed": 10.3}, "range_in_decades": 0.2}}}, {"hop": "the vacancy moves", "saddles_on_the_way": 4, "film's_change": {"furthest_move": "O by 2.22 Å", "move_over_0.5_Å": "15 O, 5 In, 4 Zn, 2 Sn and 1 Ga", "bonds_broken": "8 In–O, 5 Sn–O and 3 Zn–O", "bonds_made": "6 In–O, 3 Sn–O and 6 Zn–O"}, "saddle": {"its_unstable_mode_moves_most": "O", "moving_O's_metals": "In at 2.15 Å (5 O), In at 2.20 Å (6 O), Sn at 2.46 Å (6 O), Sn at 2.46 Å (6 O)", "atoms_within_3.5_Å_of_the_moving_O_xyz": "O 0.00 0.00 0.00; In 1.03 -0.05 -1.89; In 0.10 -0.74 2.07; O -1.78 1.43 -0.78; Sn -2.37 -0.54 -0.38; Sn -0.86 2.12 0.91; O -1.90 -0.83 1.57; O 2.31 -1.40 -0.72; O 0.31 1.63 2.45; In 3.22 0.08 0.51; O 2.26 -0.69 2.31; O 1.38 2.13 -2.12; O 0.79 -2.86 1.72", "imaginary_wavenumber_cm⁻¹": 150}, "end": {"metals_about_the_emptied_site": "In2SnZn"}, "end_over_the_start_eV": {"r²SCAN": -0.08, "HSE06": -0.46, "DD-PBE0": -0.49, "HISS": -0.85, "HSE06, relaxed": -0.47}, "barrier_eV": {"r²SCAN": 1.02, "HSE06": 0.78, "DD-PBE0": 0.77, "HISS": 0.67, "HSE06, relaxed": 0.78}, "barrier's_range_across_methods": {"eV": 0.35, "percent_of_their_mean": 43}, "zero-point_change_eV": 0.07, "rates": {"100 °C": {"prefactor_THz": 0.031, "log10_of_the_rate_per_second": {"r²SCAN": -3.3, "HSE06": 0.0, "DD-PBE0": 0.1, "HISS": 1.4, "HSE06, relaxed": -0.1}, "range_in_decades": 4.7}, "250 °C": {"prefactor_THz": 0.043, "log10_of_the_rate_per_second": {"r²SCAN": 0.8, "HSE06": 3.1, "DD-PBE0": 3.2, "HISS": 4.1, "HSE06, relaxed": 3.1}, "range_in_decades": 3.3}, "400 °C": {"prefactor_THz": 0.05, "log10_of_the_rate_per_second": {"r²SCAN": 3.0, "HSE06": 4.9, "DD-PBE0": 4.9, "HISS": 5.6, "HSE06, relaxed": 4.8}, "range_in_decades": 2.6}}}, {"hop": "the vacancy moves", "saddles_on_the_way": 3, "at_the_highest": "a rearrangement on the way", "film's_change": {"furthest_move": "O by 2.12 Å", "move_over_0.5_Å": "9 O, 3 In, 2 Ga, 1 Sn and 3 Zn", "bonds_broken": "3 In–O, 1 Ga–O, 4 Sn–O and 4 Zn–O", "bonds_made": "4 In–O, 1 Ga–O, 2 Sn–O and 4 Zn–O"}, "saddle": {"its_unstable_mode_moves_most": "Ga", "moving_O's_metals": "Sn at 2.06 Å (6 O), Zn at 2.16 Å (5 O), In at 2.22 Å (6 O)", "atoms_within_3.5_Å_of_the_moving_O_xyz": "O 0.00 0.00 0.00; Sn 0.27 0.05 -2.04; Zn 2.04 -0.44 0.55; In 0.21 1.46 1.65; O 2.15 1.67 0.46; O 2.23 -0.24 -1.64; O -1.93 -0.13 -2.11; O 0.68 -0.16 2.83; Zn -2.86 -0.82 -0.48; Ga -0.55 -2.87 -0.85; O -0.08 2.06 -2.28; O -0.06 -2.04 -2.39; O 2.12 -2.33 1.13; O -0.84 -2.56 2.00; O -3.21 0.61 0.79; In 0.98 3.22 -0.93", "imaginary_wavenumber_cm⁻¹": 71}, "end": {"metals_about_the_emptied_site": "GaSnZn"}, "end_over_the_start_eV": {"r²SCAN": 0.49, "HSE06": 0.17, "DD-PBE0": 0.14, "HISS": -0.25, "HSE06, relaxed": 0.18}, "barrier_eV": {"r²SCAN": 1.46, "HSE06": 1.19, "DD-PBE0": 1.17, "HISS": 0.9, "HSE06, relaxed": 1.19}, "barrier's_range_across_methods": {"eV": 0.56, "percent_of_their_mean": 48}, "zero-point_change_eV": 0.11, "rates": {"100 °C": {"prefactor_THz": 0.032, "log10_of_the_rate_per_second": {"r²SCAN": -9.2, "HSE06": -5.6, "DD-PBE0": -5.2, "HISS": -1.6, "HSE06, relaxed": -5.6}, "range_in_decades": 7.6}, "250 °C": {"prefactor_THz": 0.057, "log10_of_the_rate_per_second": {"r²SCAN": -3.3, "HSE06": -0.7, "DD-PBE0": -0.5, "HISS": 2.1, "HSE06, relaxed": -0.7}, "range_in_decades": 5.4}, "400 °C": {"prefactor_THz": 0.074, "log10_of_the_rate_per_second": {"r²SCAN": -0.1, "HSE06": 2.0, "DD-PBE0": 2.1, "HISS": 4.1, "HSE06, relaxed": 1.9}, "range_in_decades": 4.2}}}]}, {"charge": "0", "start": {"vacant_O_site_in_the_perfect_film": {"its_metals_(and_how_many_O_each_has)": "Sn at 2.11 Å (6 O), In at 2.18 Å (6 O), In at 2.26 Å (6 O), Sn at 2.35 Å (6 O)", "Bader_charge_e": -1.29, "electron's_potential_energy_over_the_mean_at_O_eV": -0.38}, "trapped_electrons": {"of_the_highest_filled_level": "Sn with 5 O has 24% (and gains 0.86 e), In with 5 O has 7% (and gains 0.14 e)", "closest_of_those_metals": "Sn–In at 3.05 Å, against 3.21 in the perfect film"}}, "search": "14 relaxations at neighbouring places, 24 NEBs and 28 saddles", "ionising": "It can give electrons to the conduction band. In r²SCAN the lowest such way found has its top 0.93 eV over the start. That is only an upper bound, and has no rate, since the band lies well over its true edge at this k-point.", "hops": [{"hop": "the vacancy moves", "saddles_on_the_way": 1, "film's_change": {"furthest_move": "O by 3.51 Å", "move_over_0.5_Å": "3 O, 1 In and 3 Zn", "bonds_broken": "4 In–O, 1 Sn–O and 2 Zn–O", "bonds_made": "6 In–O, 1 Sn–O and 4 Zn–O"}, "saddle": {"its_unstable_mode_moves_most": "O", "moving_O's_metals": "Sn at 2.00 Å (5 O), In at 2.14 Å (5 O), In at 2.49 Å (6 O)", "atoms_within_3.5_Å_of_the_moving_O_xyz": "O 0.00 0.00 0.00; Sn -0.89 1.79 0.04; In -0.12 -1.86 -1.05; In 0.63 -0.15 2.40; O 0.15 1.91 1.83; In 2.61 0.22 -0.54; O 2.24 -0.75 1.26; O 1.73 -1.17 -1.95; O -1.90 1.41 -1.74; O -1.12 -1.00 -2.61; O 0.44 -3.08 0.49; O 2.42 2.21 0.04; Sn -2.90 -0.50 -1.59; O -2.63 1.75 1.11; O -0.05 3.37 -0.82; In 0.51 0.12 -3.45", "imaginary_wavenumber_cm⁻¹": 71}, "end": {"trapped_electrons": {"of_the_highest_filled_level": "Sn with 4 O has 20% (and gains 0.80 e), In with 5 O has 10% (and gains 0.29 e)", "closest_of_those_metals": "Sn–In at 2.88 Å, against 3.24 in the perfect film"}, "metals_about_the_emptied_site": "In3SnZn"}, "end_over_the_start_eV": {"r²SCAN": -0.51, "HSE06": -0.54, "DD-PBE0": -0.53, "HISS": -0.43, "HSE06, relaxed": -0.52}, "barrier_eV": {"r²SCAN": 0.78, "HSE06": 0.91, "DD-PBE0": 0.94, "HISS": 1.25, "HSE06, relaxed": 0.91}, "barrier's_range_across_methods": {"eV": 0.47, "percent_of_their_mean": 49}, "zero-point_change_eV": -0.08, "rates": {"100 °C": {"prefactor_THz": 140.0, "log10_of_the_rate_per_second": {"HSE06": 1.8, "DD-PBE0": 1.4, "HISS": -2.8, "HSE06, relaxed": 1.8}, "range_in_decades": 4.6}, "250 °C": {"prefactor_THz": 99.0, "log10_of_the_rate_per_second": {"HSE06": 5.2, "DD-PBE0": 4.9, "HISS": 1.9, "HSE06, relaxed": 5.2}, "range_in_decades": 3.3}, "400 °C": {"prefactor_THz": 86.0, "log10_of_the_rate_per_second": {"HSE06": 7.1, "DD-PBE0": 6.9, "HISS": 4.6, "HSE06, relaxed": 7.1}, "range_in_decades": 2.6}}, "notes": ["At the saddle, in r²SCAN, the highest filled level lies over the conduction edge or within 0.3 eV of it, so in a larger cell the band may take its electrons."]}], "notes": ["The search went on past any minimum in which its electrons stayed on the same two metals, or in the same lone pair of a Sn, Sb or Ge, and counted that as its own site."]}], "note_on_the_runs": "A run of rough relaxations has up to four, with the time of all and the steps of the longest.", "run_times": ["rough r²SCAN relaxations of a search, in our DFT code, 11 runs (144 atoms): 98 to 1,506 s each on 4 vCPUs (AMD EPYC, Intel Xeon).", "rough r²SCAN bands, with their saddles and descents, in our DFT code, 90 runs (144 atoms): 156 to 5,523 s each on 4 vCPUs (AMD EPYC, Intel Xeon).", "r²SCAN saddle search and single point, in our DFT code, 5 runs (144 atoms): 170 to 793 s each on 8 vCPUs (AMD EPYC, Intel Xeon).", "single points in HSE06, DD-PBE0, HISS, with the search for lower states, in our DFT code, 8 runs (144 atoms): 36 to 92 s each on one H100.", "HSE06 saddle search and single point, in our DFT code, 4 runs (144 atoms): 26 to 34 s each on one H100.", "r²SCAN relaxation and single point, in our DFT code, 4 runs (144 atoms): 158 to 423 s each on 8 vCPUs (AMD EPYC, Intel Xeon).", "HSE06 relaxation and single point, in our DFT code, 4 runs (144 atoms): 21 to 31 s each on one H100.", "the whole cell's rough r²SCAN force constants, by finite differences, in our DFT code, 9 runs (144 atoms): 128 to 162 s each on one H100.", "single points in r²SCAN, HSE06, DD-PBE0, HISS, with the search for lower states, in our DFT code, 5 runs (144 atoms): 39 to 51 s each on one H100."]}